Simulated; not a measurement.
{"series": "The 180° wall on (21-30), an IDB* with a kink every 2½ cells, whose step moves those kinks, in AlN with about 4% of its Al replaced, in arrangement 3", "what_changes": "the guests", "about": "These values are gathered from the members' own records, and the series may have further members that aren't given here. A pair of members is compared in the methods that have both. The methods disagree on it if two put it in opposite orders, each by more than any stated margin, and it's otherwise too close to tell if one is within that margin. Signs are counted likewise. A percentage is null where the mean size is within the margin. Agreement between methods doesn't show that they're right.", "quantities": [{"quantity": "the wall's energy, in mJ/m²", "methods_and_checks": ["Plane-wave PAW DFT at 0 K in the DFT code. The structures are r²SCAN+rVV10's, and the other methods are single points on those, scaled to their own lattices. No directly measured wall energy was found to check these against."], "members": [{"member": "B", "r²SCAN+rVV10": 296.0, "r²SCAN": 281.0, "PBEsol": 293.0, "LDA": 310.0, "HSE06": 287.0}, {"member": "Sc", "r²SCAN+rVV10": 261.0, "r²SCAN": 248.0, "PBEsol": 256.0, "LDA": 269.0, "HSE06": 251.0}], "agreement": {"margin": 10.0, "all methods": {"on_each_member's_sign": {"agree": 2, "disagree": 0}, "on_each_pair's_order": {"agree": 1, "disagree": 0}}, "r²SCAN against r²SCAN+rVV10": {"on_each_member's_sign": {"agree": 2, "disagree": 0}, "on_each_pair's_order": {"agree": 1, "disagree": 0}, "mean_difference": -14.0, "mean_absolute_difference_as_percent_of_the_mean_size": 5.0, "mean_absolute_difference_in_changes_between_members_as_percent_of_their_mean_size": 5.7}, "PBEsol against r²SCAN+rVV10": {"on_each_member's_sign": {"agree": 2, "disagree": 0}, "on_each_pair's_order": {"agree": 1, "disagree": 0}, "mean_difference": -4.0, "mean_absolute_difference_as_percent_of_the_mean_size": 1.4, "mean_absolute_difference_in_changes_between_members_as_percent_of_their_mean_size": 5.7}, "LDA against r²SCAN+rVV10": {"on_each_member's_sign": {"agree": 2, "disagree": 0}, "on_each_pair's_order": {"agree": 1, "disagree": 0}, "mean_difference": 11.0, "mean_absolute_difference_as_percent_of_the_mean_size": 3.9, "mean_absolute_difference_in_changes_between_members_as_percent_of_their_mean_size": 17.1}, "HSE06 against r²SCAN+rVV10": {"on_each_member's_sign": {"agree": 2, "disagree": 0}, "on_each_pair's_order": {"agree": 1, "disagree": 0}, "mean_difference": -9.5, "mean_absolute_difference_as_percent_of_the_mean_size": 3.4, "mean_absolute_difference_in_changes_between_members_as_percent_of_their_mean_size": 2.9}}}]}